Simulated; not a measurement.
{"title": "Diffusion of Rh through hexagonal VN, as an interstitial", "series": ["Guests in hexagonal VN, between the sites", "Rh in conducting nitrides, between the sites"], "method": "Plane-wave PAW DFT in our DFT code, in a neutral periodic cell of the ideal crystal, of fixed size, at 0 K, with no zero-point energy or spin–orbit coupling. The learned potential PET-OMat-S 1.0 proposed starting structures, and gives none of the values. r²SCAN relaxed them with quicker settings: a 2×2×2 k-mesh, a smearing of 0.2 eV, coarser grids, larger cores for a host's late metals, and plane waves that fade out around 390 eV. r²SCAN's energies are single points at those structures, on a 6×6×6 mesh (interpolated from a coarser one) with that cutoff at 510 eV and a search for lower electronic and magnetic states, and are extrapolated from a smearing of 0.1 eV to none. PBEsol, RPBE and optB86b-vdW gave single points on the coarse mesh, with spin only where r²SCAN has moments and with those structures stretched to each one's own lattice, and take r²SCAN's correction for the mesh.", "search": "The potential found 19 forms and tried 82 paths between them. r²SCAN then made 24 relaxations, screened the saddles that could matter by single points, and made 9 climbing-image elastic bands, from bent starts. No saddle's vibrations were calculated. The search lets the guest push out a host atom that stays near, but adds no other defect to the ideal crystal. This is diffusion through the perfect lattice, while in a real film grain boundaries are often much faster.", "definitions": "The migration barrier is the highest saddle of the lowest path found on which the guest can travel without end, over the defect's lowest form. The highest saddle over the guest's own element is the solution energy plus the barrier. The guest comes from face-centred cubic Rh. A relaxation volume is by how much the defect would swell the crystal at a fixed shape (which the bulk modulus also assumes), and directions are on the conventional cell's three axes.", "known_errors": "Interstitials' barriers in compounds haven't been checked against measurements. In tests, a final mesh 1.6 times as dense moved 9 barriers by 0.01 eV on average (0.4% of their size, and 0.03 eV at most), and 21 vacancies' formation energies by 0.03 eV on average (1.4% of their size, and 0.13 eV at most). Cells of twice the size moved 14 barriers by 0.09 eV on average (3.0% of their size, and 0.39 eV at most), and 12 vacancies' formation energies by 0.07 eV on average (2.3% of their size, and 0.29 eV at most). VASP in our DFT code's place moved 7 barriers by 0.01 eV on average (0.3% of their size, and 0.02 eV at most), and 4 vacancies' formation energies by 0.01 eV on average (0.3% of their size, and 0.02 eV at most). The search can miss a lower path or form. Of 53 routes that a test searched again, twice as hard and with other potentials, 4 ended with a saddle or a resting form over 0.1 eV lower, and 2 with one that much higher, by up to 23% of the barrier. ", "host": {"name": "hexagonal VN", "structure": "WC type", "space_group": "P-6m2 (187)", "r²SCAN lattice constants, Å": [2.728, 2.728, 2.633], "r²SCAN bulk modulus, GPa": 359, "supercell": "128 sites, at least 10.53 Å from their images", "formation energy, eV per atom": {"r²SCAN": -1.35, "PBEsol": -1.38, "RPBE": -0.97, "optB86b-vdW": -1.37}, "r²SCAN mean Bader charges, e": {"V": 1.49, "N": -1.49}, "r²SCAN chemical potentials, in eV from the pure elements'": {"V-rich": {"V": 0.0, "N": -2.71}, "N-rich": {"V": -2.71, "N": 0.0}}}, "values": {"migration barrier, eV": {"r²SCAN": 0.98, "PBEsol": 0.93, "RPBE": 0.87, "optB86b-vdW": 0.88}, "solution energy, eV": {"r²SCAN": 12.4, "PBEsol": 12.48, "RPBE": 11.63, "optB86b-vdW": 12.2}, "highest saddle over the guest's own element, eV": {"r²SCAN": 13.38, "PBEsol": 13.41, "RPBE": 12.5, "optB86b-vdW": 13.09}, "directions": "That barrier is for travel in all three dimensions.", "agreement": "r²SCAN, PBEsol, RPBE and optB86b-vdW put the migration barrier from 0.87 to 0.98 eV, a spread of 11% of r²SCAN's value."}, "rates": {"about": "Each is log₁₀ of a rate in s⁻¹, as ν exp(−E/kT) with that functional's energy. ν is 3.8 THz, the frequency in a sine-shaped well of the limiting hop's r²SCAN height, length and mass. That leaves out the entropy and the number of equivalent hops, which can add two or more decades, and an error of 0.1 eV is 0.75 decades at 400 °C.", "one interstitial's passages over the highest saddle": {"100 °C": {"r²SCAN": -0.7, "PBEsol": 0.0, "RPBE": 0.8, "optB86b-vdW": 0.6}, "400 °C": {"r²SCAN": 5.2, "PBEsol": 5.6, "RPBE": 6.0, "optB86b-vdW": 6.0}, "800 °C": {"r²SCAN": 8.0, "PBEsol": 8.2, "RPBE": 8.5, "optB86b-vdW": 8.4}}}, "the lowest form, in r²SCAN": {"form": "The guest lies off the sites, 1.37 Å from the nearest.", "guest's nearest atoms' distances, Å": {"N": [1.84, 1.91, 2.0], "V": [2.17, 2.17, 2.31, 2.31, 2.37, 2.37]}, "guest's Bader charge, e": -0.2, "guest's Bader volume, Å³": 11.7, "guest's moment, μB": 0.0, "relaxation volume, Å³": 23.8, "atoms around the guest (x y z from it, Å)": "N 0.65 -1.72 0.00; N -1.38 1.32 0.00; N 1.64 1.14 0.00; V -1.47 -0.57 1.48; V -1.47 -0.57 -1.48; V 1.71 -0.71 1.38; V 1.71 -0.71 -1.38; V 0.16 1.94 1.36; V 0.16 1.94 -1.36; N -2.62 -1.34 0.00; N 0.15 -1.39 2.64; N 0.15 -1.39 -2.64; N -1.25 1.03 -2.66; N -1.25 1.03 2.66; N 1.53 1.00 2.64; N 1.53 1.00 -2.64; V 0.19 -3.00 -1.34; V 0.19 -3.00 1.34; N 3.01 -1.39 0.00; N 0.17 3.43 0.00; V -2.64 1.84 -1.35; V -2.64 1.84 1.35"}, "the highest saddle, in r²SCAN": {"on a hop in which": "the guest moves 1.46 Å and an atom of V moves 1.37 Å", "guest's nearest atoms' distances, Å": {"N": [1.81, 1.96, 2.36], "V": [2.01, 2.22, 2.29]}, "guest's Bader charge, e": -0.04, "guest's Bader volume, Å³": 12.1, "guest's moment, μB": 0.0, "relaxation volume, Å³": 23.9, "atoms around the guest (x y z from it, Å)": "N 1.75 -0.18 0.43; N -1.91 0.09 0.44; V -0.71 1.40 -1.26; V -0.38 1.06 1.91; V 1.30 -1.63 -0.93; N -0.22 -2.31 0.43; V -1.70 -1.49 -0.90; N 1.18 0.09 -2.29; V 1.23 -1.52 1.75; N -0.31 2.57 0.44; V -1.65 -1.46 1.73; V 2.55 0.88 -0.92; N -1.70 0.12 -2.30; N -0.23 -2.24 -2.23; V 2.55 0.93 1.75; N 1.12 0.15 3.03; V -3.10 0.95 -0.91; N -1.65 0.14 3.08"}, "path": {"about": "Energies here are r²SCAN's with the quicker settings, over form A, which is the lowest with the final ones. These hops can be repeated without end, and each round advances the guest by 2.36 Å along [1 -1 0] on average.", "forms": {"A": {"energy, eV": 0.0, "form": "The guest lies off the sites, 1.37 Å from the nearest."}, "B": {"energy, eV": 0.09, "form": "The guest is on a site of V, 0.45 Å from its centre. An atom of V (2.1 Å from the guest) lies off the sites, 1.69 Å from an atom of N."}}, "hops": [{"from": "A", "to": "B", "in which": "the guest moves 1.46 Å and an atom of V moves 1.37 Å", "top, eV": 0.93}, {"from": "B", "to": "B", "in which": "an atom of V moves 0.55 Å", "top, eV": 0.33}, {"from": "B", "to": "A", "in which": "the guest moves 1.46 Å and an atom of V moves 1.37 Å", "top, eV": 0.93}, {"from": "A", "to": "A", "in which": "an atom of N moves 0.98 Å", "top, eV": 0.14}]}, "run_times": ["r²SCAN relaxation of the perfect supercell, in our DFT code (128 atoms): 50 s on 16 vCPUs (AMD EPYC).", "r²SCAN single points at the full cutoff, on the fine mesh with a search for lower electronic states, and on the coarse mesh, in our DFT code (128 atoms): 379 s on 32 vCPUs (AMD EPYC).", "single points in PBEsol, RPBE, optB86b-vdW, in our DFT code (128 atoms): 97 s on 8 vCPUs (AMD EPYC).", "relaxations of a reference crystal or molecule in each functional, in our DFT code, 8 runs (1 to 2 atoms): 7 to 26 s each on 8 vCPUs (AMD EPYC).", "a search for forms and paths with the learned potential PET-OMat-S 1.0, which only proposes structures (129 atoms): 1,258 s on 8 vCPUs (AMD EPYC).", "a stretch of the search for the lowest path, which is many r²SCAN relaxations and elastic bands, in our DFT code (129 atoms): 631 s on one H100.", "r²SCAN single points at the full cutoff, on the fine mesh with a search for lower electronic states, and on the coarse mesh, in our DFT code, 3 runs (129 atoms): 30 to 75 s each on one H100.", "single points in PBEsol, RPBE, optB86b-vdW, in our DFT code (129 atoms): 38 s on one H100."]}